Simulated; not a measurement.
{"material": "Fm-3m BaS(100) on Pnma YF₃(010)", "family": "junctions of semiconductors and insulators", "design": {"substrate": "YF3", "film": "BaS", "fit": 1}, "method": "One abrupt interface between two stoichiometric slabs in vacuum, at 0 K, with the film strained to the substrate. Indices are on the axes of each space group's standard setting. Each crystal was relaxed beforehand in r²SCAN+rVV10 in VASP. The learned potential PET-MAD ranked its faces and endings, and with D3 chose the arrangement, and but for magnetic metals and some other magnets set the film's thinning and inner displacements and each slab's far face, which DFT holds as they are. r²SCAN+rVV10 in our DFT code (PAW, 480 eV, dipole correction) relaxed up to 6 Å on each side of the interface, and the same atoms of each slab alone, for up to three pairs of endings. The values are those of the pair with the highest work of separation less the cost of its two cuts, which is the potential's less what the bare slabs gain in DFT. Band edges are those of the unstrained bulk crystals in HSE06, plus any spin–orbit shift from r²SCAN in VASP, lined up by the atoms' potentials in each slab's middle, and followed to the interface along any field there.", "check_against_measurements": {"summary": "The valence offsets were compared with published measurements on 103 pairs, whatever face was measured, and the conduction offsets on 40, many of them derived from measured gaps. They were 0.91 and 0.93 eV off (root mean square). Half of the valence offsets were within 0.38 eV, but 19 missed by over 1 eV, and the worst by 3.9 eV. Sorted afterwards, those with a face that is said to be made neutral by a partly filled plane, or with a warning of a field, did no better than predicting no change, and those with a gap of over 6 eV were about 1.2 eV off. The work and the dipole are unchecked. About a fifth of the library was added after this comparison: most of its magnets, ordered alloys and semimetals, every crystal of over 24 atoms, and those with Pr, Nd or a noble gas.", "properties": {"valence offset": {"bar": "missed, with a mean error in a change of 0.92 eV, against a bar of 0.35 and 1.76 for predicting no change", "least_change_taken_as_resolved": "0.95 eV"}, "conduction offset": {"bar": "missed, with a mean error in a change of 0.70 eV, against a bar of 0.35 and 1.42 for predicting no change", "least_change_taken_as_resolved": "0.95 eV"}}}, "known_limit": "Our DFT code often warns that a k-mesh, which is shifted off Γ, lacks the crystal's symmetry. For 107 bulk crystals with that warning, the HSE06 gaps were within 0.1 eV of VASP's. Its effect on the slabs is untested.", "warnings": ["Nothing tests how far the two crystals would react in time, or whether this interface could be grown. Other faces, endings or oxygen contents can give very different values."], "substrate": {"formula": "YF3", "space_group": "Pnma", "lattice_lengths_A": [6.37, 6.835, 4.34], "face": "(010)", "cells_in_the_ending": 1, "outer_planes_before_relaxing": "F₂, Y₂F₂ at 1.3 Å, F₂ at 2.6 Å", "on_the_relaxed_bare_face": "each element's outermost atom lies at a depth of 0.0 Å for F and 1.3 Å for Y", "hse06_gap_eV": 10.31, "r2scan_rvv10_gap_without_spin_orbit_coupling_eV": 8.72, "spin_orbit_coupling_included": true, "bare_ionisation_energy_eV": 10.79, "bare_electron_affinity_eV": 0.48}, "film": {"formula": "BaS", "space_group": "Fm-3m", "lattice_lengths_A": [6.388, 6.388, 6.388], "face": "(100)", "cells_in_the_ending": 1, "outer_planes_before_relaxing": "BaS, BaS at 3.2 Å", "on_the_relaxed_bare_face": "each element's outermost atom lies at a depth of 0.0 Å for S and 0.0 Å for Ba", "note": "The lattice lengths are the unstrained crystal's, and the bare levels the strained film's.", "hse06_gap_eV": 3.07, "r2scan_rvv10_gap_without_spin_orbit_coupling_eV": 2.5, "spin_orbit_coupling_included": true, "bare_ionisation_energy_eV": 5.02, "bare_electron_affinity_eV": 1.96}, "fit": "4 cells of BaS(100) on 3 of YF₃(010), with [001] along [100], in 82.9 Å² and 192 atoms; the film is strained by +1.9% and −0.3% in the plane and +0.0% along its normal", "values": {"valence_offset_eV": 5.0, "conduction_offset_eV": -2.24, "work_of_separation_J_per_m2": 0.39, "shortest_distance_across_A": 2.66, "interface_dipole_eV": -0.76, "alignment": "straddling (type I), with the lower conduction edge in BaS and the higher valence edge in BaS"}, "standard_errors": {}, "definitions": {"valence_offset_eV": "The film's valence edge less the substrate's.", "conduction_offset_eV": "The film's conduction edge less the substrate's.", "work_of_separation_J_per_m2": "The energy to part the interface into two relaxed slabs, with the film still strained.", "shortest_distance_across_A": "The shortest distance between an atom of the substrate and one of the film.", "interface_dipole_eV": "How far joining raises the film's levels against the substrate's, from where a common vacuum level puts them."}, "search": ["the learned potential PET-MAD, with D3's dispersion, relaxed 32 placings, and has a work of separation of 0.52 J/m² for this one", "YF₃ ends, before relaxing and in one cell of its face, in F₂, Y₂F₂ at 1.3 Å, F₂ at 2.6 Å", "BaS ends, before relaxing and in one cell of its face, in BaS, BaS at 3.2 Å"], "other_endings": [], "bonding": "shortest distance across 2.66 Å (Ba–F, the film's atom first); contacts within 1.17 times their covalent radii and 0.7 Å of both atoms' shortest: Ba–F 7.2 per nm² at 2.66–3.10 Å, S–Y 2.4 per nm² at 3.08–3.11 Å", "structure": {"cell_A": [[0.0, 6.37, 0.0], [-13.019, 0.0, 0.0], [0.0, 0.0, 51.2]], "symbols": "F F Y Y F F F F F F Y Y F F F F F F Y Y F F F F F F Y Y F F F F F F Y Y F F F F F F Y Y F F F F F F Y Y F F F F F F Y Y F F F F F F Y Y F F F F F F Y Y F F F F F F Y Y F F F F F F Y Y F F F F F F Y Y F F F F F F Y Y F F F F F F Y Y F F F F F F Y Y F F F F F F Y Y F F F F F F Y Y F F F F Ba S Ba S Ba S Ba S Ba S Ba S Ba S Ba S Ba S Ba S Ba S Ba S Ba S Ba S Ba S Ba S Ba S Ba S Ba S Ba S Ba S Ba S Ba S Ba S", "substrate_atoms": 144, "positions_from_the_learned_potential_A": [[-5.91, 4.19, 6.62], [-4.94, 1.01, 6.62], [-4.68, 5.56, 7.89], [-6.17, 2.38, 7.89], [-8.23, 3.32, 7.85], [-6.95, 0.13, 7.85], [-4.89, 1.05, 9.21], [-5.96, 4.24, 9.21], [-8.16, 5.33, 10.04], [-7.03, 2.14, 10.04], [-8.41, 0.84, 11.34], [-6.79, 4.02, 11.34], [-4.71, 3.05, 11.34], [-6.14, 6.23, 11.35], [-7.02, 2.13, 12.62], [-8.17, 5.31, 12.62], [-6.0, 4.24, 13.49], [-4.85, 1.06, 13.49], [-4.61, 5.54, 14.76], [-6.24, 2.35, 14.76], [-8.31, 3.32, 14.76], [-6.88, 0.13, 14.76], [-4.85, 1.06, 16.04], [-6.0, 4.24, 16.04], [-8.17, 5.31, 16.9], [-7.02, 2.13, 16.9], [-8.41, 0.83, 18.18], [-6.78, 4.02, 18.18], [-4.71, 3.05, 18.18], [-6.14, 6.24, 18.18], [-7.02, 2.13, 19.46], [-8.17, 5.31, 19.46], [-6.0, 4.24, 20.32], [-4.85, 1.06, 20.32], [-4.62, 5.54, 21.64], [-6.22, 2.35, 21.63], [-8.3, 3.31, 21.62], [-6.87, 0.13, 21.63], [-4.91, 1.02, 23.0], [-5.94, 4.21, 23.01], [-8.1, 5.3, 23.78], [-7.11, 2.17, 23.8], [-8.48, 0.82, 24.93], [-6.89, 3.96, 25.24], [-4.89, 2.9, 25.36], [-5.96, 6.07, 25.33], [-7.24, 1.92, 26.33], [-8.26, 5.5, 26.32], [-1.57, 4.19, 6.62], [-0.6, 1.01, 6.62], [-0.34, 5.56, 7.89], [-1.83, 2.38, 7.89], [-3.89, 3.32, 7.85], [-2.61, 0.13, 7.85], [-0.55, 1.05, 9.21], [-1.62, 4.24, 9.21], [-3.82, 5.33, 10.04], [-2.69, 2.14, 10.04], [-4.07, 0.84, 11.34], [-2.45, 4.02, 11.34], [-0.37, 3.05, 11.34], [-1.8, 6.23, 11.35], [-2.68, 2.13, 12.62], [-3.83, 5.31, 12.62], [-1.66, 4.24, 13.49], [-0.51, 1.06, 13.49], [-0.27, 5.54, 14.76], [-1.9, 2.35, 14.76], [-3.97, 3.32, 14.76], [-2.54, 0.13, 14.76], [-0.51, 1.06, 16.04], [-1.66, 4.24, 16.04], [-3.83, 5.31, 16.9], [-2.68, 2.13, 16.9], [-4.07, 0.83, 18.18], [-2.44, 4.02, 18.18], [-0.37, 3.05, 18.18], [-1.8, 6.24, 18.18], [-2.68, 2.13, 19.46], [-3.83, 5.31, 19.46], [-1.66, 4.24, 20.32], [-0.51, 1.06, 20.32], [-0.29, 5.53, 21.54], [-1.94, 2.33, 21.57], [-3.98, 3.31, 21.63], [-2.54, 0.12, 21.62], [-0.53, 1.07, 22.89], [-1.67, 4.21, 22.84], [-3.72, 5.37, 23.82], [-2.76, 2.11, 23.8], [-3.98, 0.77, 25.29], [-2.37, 3.99, 24.96], [-0.34, 3.06, 24.94], [-1.68, 6.31, 25.25], [-2.59, 2.29, 26.34], [-3.61, 5.1, 26.35], [-10.25, 4.19, 6.62], [-9.28, 1.01, 6.62], [-9.02, 5.56, 7.89], [-10.51, 2.38, 7.89], [-12.57, 3.32, 7.85], [-11.29, 0.13, 7.85], [-9.23, 1.05, 9.21], [-10.3, 4.24, 9.21], [-12.5, 5.33, 10.04], [-11.37, 2.14, 10.04], [-12.75, 0.84, 11.34], [-11.13, 4.02, 11.34], [-9.05, 3.05, 11.34], [-10.48, 6.23, 11.35], [-11.36, 2.13, 12.62], [-12.51, 5.31, 12.62], [-10.34, 4.24, 13.49], [-9.19, 1.06, 13.49], [-8.95, 5.54, 14.76], [-10.58, 2.35, 14.76], [-12.65, 3.32, 14.76], [-11.22, 0.13, 14.76], [-9.19, 1.06, 16.04], [-10.34, 4.24, 16.04], [-12.51, 5.31, 16.9], [-11.36, 2.13, 16.9], [-12.75, 0.83, 18.18], [-11.12, 4.02, 18.18], [-9.05, 3.05, 18.18], [-10.48, 6.24, 18.18], [-11.36, 2.13, 19.46], [-12.51, 5.31, 19.46], [-10.34, 4.24, 20.32], [-9.19, 1.06, 20.32], [-8.91, 5.51, 21.56], [-10.57, 2.34, 21.53], [-12.64, 3.32, 21.62], [-11.24, 0.14, 21.62], [-9.18, 1.03, 22.83], [-10.33, 4.25, 22.88], [-12.58, 5.32, 23.7], [-11.29, 2.13, 23.7], [-12.64, 0.85, 24.93], [-11.22, 4.04, 24.91], [-9.16, 3.13, 25.21], [-10.51, 6.26, 24.93], [-11.46, 2.3, 26.3], [-12.38, 5.44, 26.3], [-3.91, 0.56, 44.58], [-3.91, 3.75, 44.58], [-3.9, 3.75, 41.45], [-3.91, 0.57, 41.46], [-3.91, 0.56, 38.25], [-3.91, 3.75, 38.25], [-3.91, 3.75, 35.06], [-3.91, 0.56, 35.06], [-3.93, 0.57, 31.82], [-3.91, 3.76, 31.9], [-3.88, 3.74, 28.65], [-3.99, 0.62, 28.67], [-10.42, 0.56, 44.58], [-10.42, 3.75, 44.58], [-10.41, 3.75, 41.45], [-10.42, 0.57, 41.46], [-10.42, 0.56, 38.25], [-10.42, 3.75, 38.25], [-10.42, 3.75, 35.06], [-10.42, 0.56, 35.06], [-10.41, 0.55, 31.86], [-10.41, 3.74, 31.88], [-10.44, 3.71, 28.72], [-10.39, 0.55, 28.82], [-7.16, 3.75, 44.58], [-7.16, 0.56, 44.58], [-7.16, 0.57, 41.45], [-7.17, 3.75, 41.46], [-7.16, 3.75, 38.25], [-7.16, 0.56, 38.25], [-7.16, 0.56, 35.06], [-7.16, 3.75, 35.06], [-7.14, 3.75, 31.82], [-7.15, 0.57, 31.9], [-7.18, 0.55, 28.66], [-7.07, 3.8, 28.71], [-0.65, 3.75, 44.58], [-0.65, 0.56, 44.58], [-0.65, 0.57, 41.45], [-0.66, 3.75, 41.46], [-0.66, 3.75, 38.25], [-0.66, 0.56, 38.25], [-0.66, 0.56, 35.06], [-0.66, 3.75, 35.06], [-0.66, 3.74, 31.86], [-0.67, 0.56, 31.87], [-0.65, 0.53, 28.71], [-0.68, 3.75, 28.81]], "relaxed_positions_A": [[-5.91, 4.19, 6.62], [-4.94, 1.01, 6.62], [-4.68, 5.56, 7.89], [-6.17, 2.38, 7.89], [-8.23, 3.32, 7.85], [-6.95, 0.13, 7.85], [-4.89, 1.05, 9.21], [-5.96, 4.24, 9.21], [-8.16, 5.33, 10.04], [-7.03, 2.14, 10.04], [-8.41, 0.84, 11.34], [-6.79, 4.02, 11.34], [-4.71, 3.05, 11.34], [-6.14, 6.23, 11.35], [-7.02, 2.13, 12.62], [-8.17, 5.31, 12.62], [-6.0, 4.24, 13.49], [-4.85, 1.06, 13.49], [-4.61, 5.54, 14.76], [-6.24, 2.35, 14.76], [-8.31, 3.32, 14.76], [-6.88, 0.13, 14.76], [-4.85, 1.06, 16.04], [-6.0, 4.24, 16.04], [-8.17, 5.31, 16.9], [-7.02, 2.13, 16.9], [-8.41, 0.83, 18.18], [-6.78, 4.02, 18.18], [-4.71, 3.05, 18.18], [-6.14, 6.24, 18.18], [-7.02, 2.13, 19.46], [-8.17, 5.31, 19.46], [-6.0, 4.24, 20.32], [-4.85, 1.06, 20.32], [-4.64, 5.56, 21.67], [-6.21, 2.38, 21.67], [-8.31, 3.32, 21.6], [-6.89, 0.14, 21.61], [-4.94, 1.03, 22.97], [-5.91, 4.21, 22.97], [-8.09, 5.29, 23.77], [-7.12, 2.21, 23.81], [-8.47, 0.8, 24.91], [-6.91, 3.93, 25.41], [-4.91, 2.85, 25.39], [-5.97, 6.02, 25.36], [-7.23, 1.84, 26.32], [-8.33, 5.49, 26.3], [-1.57, 4.19, 6.62], [-0.6, 1.01, 6.62], [-0.34, 5.56, 7.89], [-1.83, 2.38, 7.89], [-3.89, 3.32, 7.85], [-2.61, 0.13, 7.85], [-0.55, 1.05, 9.21], [-1.62, 4.24, 9.21], [-3.82, 5.33, 10.04], [-2.69, 2.14, 10.04], [-4.07, 0.84, 11.34], [-2.45, 4.02, 11.34], [-0.37, 3.05, 11.34], [-1.8, 6.23, 11.35], [-2.68, 2.13, 12.62], [-3.83, 5.31, 12.62], [-1.66, 4.24, 13.49], [-0.51, 1.06, 13.49], [-0.27, 5.54, 14.76], [-1.9, 2.35, 14.76], [-3.97, 3.32, 14.76], [-2.54, 0.13, 14.76], [-0.51, 1.06, 16.04], [-1.66, 4.24, 16.04], [-3.83, 5.31, 16.9], [-2.68, 2.13, 16.9], [-4.07, 0.83, 18.18], [-2.44, 4.02, 18.18], [-0.37, 3.05, 18.18], [-1.8, 6.24, 18.18], [-2.68, 2.13, 19.46], [-3.83, 5.31, 19.46], [-1.66, 4.24, 20.32], [-0.51, 1.06, 20.32], [-0.29, 5.54, 21.55], [-1.94, 2.33, 21.6], [-3.96, 3.33, 21.61], [-2.54, 0.13, 21.6], [-0.54, 1.07, 22.89], [-1.67, 4.23, 22.82], [-3.72, 5.4, 23.83], [-2.78, 2.11, 23.78], [-3.97, 0.75, 25.43], [-2.37, 3.98, 24.94], [-0.34, 3.07, 24.89], [-1.67, 6.3, 25.27], [-2.54, 2.29, 26.31], [-3.62, 5.04, 26.33], [-10.25, 4.19, 6.62], [-9.28, 1.01, 6.62], [-9.02, 5.56, 7.89], [-10.51, 2.38, 7.89], [-12.57, 3.32, 7.85], [-11.29, 0.13, 7.85], [-9.23, 1.05, 9.21], [-10.3, 4.24, 9.21], [-12.5, 5.33, 10.04], [-11.37, 2.14, 10.04], [-12.75, 0.84, 11.34], [-11.13, 4.02, 11.34], [-9.05, 3.05, 11.34], [-10.48, 6.23, 11.35], [-11.36, 2.13, 12.62], [-12.51, 5.31, 12.62], [-10.34, 4.24, 13.49], [-9.19, 1.06, 13.49], [-8.95, 5.54, 14.76], [-10.58, 2.35, 14.76], [-12.65, 3.32, 14.76], [-11.22, 0.13, 14.76], [-9.19, 1.06, 16.04], [-10.34, 4.24, 16.04], [-12.51, 5.31, 16.9], [-11.36, 2.13, 16.9], [-12.75, 0.83, 18.18], [-11.12, 4.02, 18.18], [-9.05, 3.05, 18.18], [-10.48, 6.24, 18.18], [-11.36, 2.13, 19.46], [-12.51, 5.31, 19.46], [-10.34, 4.24, 20.32], [-9.19, 1.06, 20.32], [-8.91, 5.52, 21.59], [-10.56, 2.35, 21.55], [-12.63, 3.33, 21.61], [-11.24, 0.15, 21.6], [-9.18, 1.04, 22.81], [-10.32, 4.25, 22.87], [-12.57, 5.32, 23.68], [-11.3, 2.13, 23.68], [-12.65, 0.85, 24.93], [-11.22, 4.04, 24.92], [-9.17, 3.11, 25.23], [-10.51, 6.27, 24.88], [-11.49, 2.29, 26.27], [-12.37, 5.44, 26.26], [-3.89, 0.56, 44.53], [-3.89, 3.75, 44.53], [-3.89, 3.75, 41.41], [-3.9, 0.57, 41.41], [-3.9, 0.57, 38.21], [-3.9, 3.75, 38.21], [-3.9, 3.75, 35.01], [-3.9, 0.57, 35.01], [-3.91, 0.57, 31.79], [-3.9, 3.76, 31.83], [-3.83, 3.75, 28.64], [-4.0, 0.64, 28.5], [-10.4, 0.56, 44.53], [-10.4, 3.75, 44.53], [-10.4, 3.75, 41.41], [-10.41, 0.57, 41.41], [-10.41, 0.57, 38.21], [-10.41, 3.75, 38.21], [-10.41, 3.75, 35.01], [-10.41, 0.57, 35.01], [-10.4, 0.56, 31.85], [-10.38, 3.74, 31.81], [-10.44, 3.72, 28.7], [-10.38, 0.55, 28.79], [-7.15, 3.75, 44.53], [-7.15, 0.57, 44.53], [-7.15, 0.57, 41.41], [-7.15, 3.75, 41.41], [-7.15, 3.75, 38.21], [-7.15, 0.57, 38.21], [-7.15, 0.57, 35.01], [-7.15, 3.75, 35.01], [-7.13, 3.76, 31.79], [-7.13, 0.58, 31.83], [-7.19, 0.56, 28.65], [-7.01, 3.82, 28.52], [-0.64, 3.75, 44.53], [-0.64, 0.57, 44.53], [-0.64, 0.57, 41.41], [-0.64, 3.75, 41.41], [-0.64, 3.75, 38.21], [-0.64, 0.57, 38.21], [-0.64, 0.57, 35.01], [-0.64, 3.75, 35.01], [-0.64, 3.74, 31.85], [-0.67, 0.56, 31.8], [-0.61, 0.53, 28.69], [-0.64, 3.74, 28.78]], "largest_force_eV_per_A": 0.071}, "run_times": ["structure search with the learned potential PET-MAD and D3 (192 atoms): 389 s on 16 vCPUs (AMD EPYC).", "r²SCAN+rVV10 potentials and edges of a bulk crystal in our DFT code, 2 runs (2 to 16 atoms): 5 s each on 16 vCPUs (AMD EPYC).", "HSE06 band edges of a bulk crystal in our DFT code, 2 runs (2 to 16 atoms): 8 to 9 s each on 16 vCPUs (AMD EPYC, Intel Xeon).", "r²SCAN+rVV10 relaxation of a slab in our DFT code, 3 runs (48 to 192 atoms): 24 to 765 s each on 16 vCPUs (AMD EPYC).", "r²SCAN+rVV10 single point of a slab in our DFT code, 3 runs (48 to 192 atoms): 31 to 195 s each on 16 vCPUs (AMD EPYC, Intel Xeon)."]}